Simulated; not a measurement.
{"formula": "Mn3NiAs4", "space_group": "P2/m", "property": "orbital make-up of the electronic states", "method": {"name": "r²SCAN, with Löwdin's projections of the states", "program": "our DFT code", "known_error": "In our tests on 61 crystals, our DFT code and VASP agreed within 0.05 eV on a centre and 1 point on a share nine times in ten, but another choice of orbitals often changes a share by 10 to 60% of itself, and typically moves a centre by 0.1 eV, or by 0.3 for an early metal's d and 0.7 for a metal's p."}, "notes": ["Our DFT code projects the states on free atoms' orbitals, made orthogonal by Löwdin's method, and our own script averages over energy, so counts and shares are approximate.", "A shell's centre is the mean energy of the middle 80% of its filled states, over all its element's atoms, and its marks are the means around their 10% and 90% points. Its count includes its share of the bonds, so a formally empty shell has one too.", "Energies are from the Fermi level, and states are counted down to −12 eV, or −17 for As 4s and As 4p. A shell may have gaps between its marks, so its centre is a mean and needn't be a level. Weight in a distant band can pull a mark far out, and the centre too.", "Densities of states are of both spins, and are converged to about 5%, except beside narrow peaks and in dips. Those at the Fermi level are averaged over about 0.1 eV, so beside a steep edge they take in its tail.", "The rest of the states lies in shells that aren't named, such as most elements' outer s, or in no orbital, as between the atoms. Most metals' empty p shells aren't projected on, so their neighbours' counts and shares take in part of that weight.", "The remaining notes are on the crystal's structure and ground state.", "r²SCAN can give a metal moments that are too large, or that the real one lacks, and can choose the wrong order.", "r²SCAN's large moments on Mn made several metals' volumes over 5% too large in our tests."], "caution": "The crystal's structure or ground state is in some doubt; see the notes after the results.", "values": {"filled_shells": {"Mn 3d": {"electrons_per_atom": 5.6, "centre_eV": -3.17, "lower_mark_eV": -4.9, "upper_mark_eV": -1.1}, "Ni 3d": {"electrons_per_atom": 8.8, "centre_eV": -2.19, "lower_mark_eV": -4.0, "upper_mark_eV": -0.8}, "As 4s": {"electrons_per_atom": 1.7, "centre_eV": -11.54, "lower_mark_eV": -12.8, "upper_mark_eV": -7.2}, "As 4p": {"electrons_per_atom": 3.9, "centre_eV": -3.78, "lower_mark_eV": -6.0, "upper_mark_eV": -1.1}}, "states_at_the_fermi_level_per_eV_per_atom": 0.59, "mean_states_per_eV_per_atom_in_ranges_from_the_fermi_level": {"−1.5 to 0 eV": 0.55, "−0.3 to 0 eV": 0.62, "0 to 0.3 eV": 0.49, "0 to 1.5 eV": 0.57}, "shares_at_the_fermi_level_percent": {"Mn 3d": 39, "As 4p": 34, "Ni 3d": 18, "As 4s": 5, "the rest": 5}, "states_at_the_fermi_level_per_eV_per_atom_of_its_element": {"Mn 3d": 0.61, "Ni 3d": 0.84, "As 4s": 0.056, "As 4p": 0.4}}, "structure": {"cell": {"a": 5.549, "b": 3.669, "c": 6.358, "beta": 90.31}, "sites": [["Mn", "1a", 0, 0, 0], ["Mn", "1d", 0.5, 0, 0], ["Mn", "1f", 0, 0.5, 0.5], ["Ni", "1h", 0.5, 0.5, 0.5], ["As", "2m", 0.2657, 0, 0.6623], ["As", "2n", 0.2588, 0.5, 0.1722]], "relaxed_in": "r²SCAN", "starting_structure": "a guess, made by putting other elements into another crystal's structure, and relaxing or resizing it with learned potentials"}, "ground_state": {"method": "r²SCAN", "program": "our DFT code", "energy_above_hull_meV_per_atom": 53, "magnetic_order": "ferrimagnetic", "kind_of_order_is_decided_in_this_method": false}, "notes_on_the_results": {"notes": ["Within 1.5 eV of the Fermi level the density of states, per eV and atom and averaged over about 0.1 eV, is highest (0.86) at the upper end of that range. Within 1.5 eV of the Fermi level it is lowest (0.39) at −0.75 eV.", "The remaining notes are on the crystal's structure and ground state.", "The magnetic order is undecided, since the lowest states are too close to rank with confidence."]}, "run_times": {"this_property": ["Our DFT code, r²SCAN single point with density of states (8 atoms, 420 k-points, 2,376-point k-mesh for the density of states, spin-polarised): 87 s on 16 vCPUs (AMD EPYC)."]}}